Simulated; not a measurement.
{"title": "Diffusion of Br through TaSi₂, as an interstitial", "series": ["Br in silicides, between the sites", "Light impurities in TaSi₂, between the sites"], "method": "Plane-wave PAW DFT in VASP 6.6.1, in a neutral periodic cell of the ideal crystal, of fixed size, with no spin–orbit coupling. The supercells have no spin, though PBEsol tested the guest's main structures for a moment. The learned potentials PET-OMat-S 1.0 and PET-MAD-S 1.6 proposed structures and shaped the optimiser's steps, and give none of the values. r²SCAN relaxed them with quicker settings: a coarse 2×2×2 k-mesh, a smearing of 0.2 eV, a cutoff of 400 eV, and softer PAW datasets, some with fewer semicore shells. Those also gave the guest's force constants, by central differences with the host held still. Its final energies are single points at 500 eV, with the recommended or harder datasets, on a 5×4×4 mesh in the coarse mesh's density (Harris's energy), extrapolated from a smearing of 0.1 eV to none. For those each structure was given any symmetry that it had within 0.1 Å, and stretched to those datasets' lattice, which was relaxed at 800 eV. r²SCAN+rVV10, PBEsol and RPBE gave single points at those structures on the coarse mesh, stretched to each one's own lattice (for r²SCAN+rVV10 only to first order, by the pressure), and take r²SCAN's correction for the mesh and its force constants. Each relaxed its own gases and elements.", "search": "Between them the potentials found 36 forms and tried 213 paths. r²SCAN's runs on those that could matter numbered 69 for single points, 8 for relaxations and 9 for searches for saddles. Each new saddle that converged was followed down to its ends. Twenty random cases were searched again, harder and from another seed but with the same potentials. They gave no path that was over 0.02 eV (1%) lower. The guest may push out a host atom that stays near, but the crystal has no other defect. In a real film, grain boundaries are often much faster than the lattice.", "definitions": "A migration barrier is the highest saddle of the lowest path found on which the guest can travel without end in those directions, over its lowest form. Directions are on the conventional cell's three axes. The diffusivity is a lone interstitial's, from harmonic transition-state theory for each hop found, summed over the crystal's network of them. It counts only the guest's own vibrations, and leaves out the host's, tunnelling, recrossing, expansion, melting and changes of phase. The theory fails where a barrier is under a few kT, and an error of 0.1 eV is 0.75 decades at 400 °C. The activation energy and D₀ are those of the tangent to ln D against 1/kT. The permeability is the interstitials' steady flux times a film's thickness, with 1 bar of each named gas on one side and no guest on the other. It assumes a dilute solution, surfaces in equilibrium with the gases, and that no compound of the guest forms, so under a reactive gas it's only a coefficient, to be scaled down to the guest's real activity. A relaxation volume is the defect's swelling of the crystal at a fixed shape: the rise in the cell's pressure times its volume, over the bulk modulus for an even scaling of the perfect crystal. A free crystal's can differ much where the crystal is anisotropic or its atoms shift under pressure, and a small one even in sign. The strain energy is roughly what the even swelling would release, and hasn't been taken off.", "known_errors": "We found no sound measurement for this sort of guest and host, so these values are unchecked. In tests, a still finer mesh moved barriers by up to 0.04 eV (3%) in eight cases, harder datasets at 600 eV by up to 0.01 eV (1%) in six, and a self-consistent density by as much in five. The fine mesh's own correction can be 0.2 eV (about 10%), so the path that the coarse one chose may not be quite the lowest. The cell's size wasn't tested. Relaxation volumes come from the coarse mesh, and were up to 12% off for five interstitials, and probably about 20% for copper's vacancy, though one doubtful test gave 50%. A hop that seemed to lie well under the highest had only one single point, which can miss its top.", "doubts": ["Some of these results are doubtful; see the notes after them."], "host": {"name": "TaSi₂", "structure": "CrSi₂ type", "space_group": "P6_222 (180)", "r²SCAN lattice constants, Å": [4.782, 4.781, 6.559], "r²SCAN bulk modulus, under a uniform stretch with no relaxation, GPa": 198, "supercell": "162 sites, about 13 Å or more from their images", "formation energy, eV per atom": {"r²SCAN": -0.45, "r²SCAN+rVV10": -0.48, "PBEsol": -0.58, "RPBE": -0.45}, "r²SCAN mean Bader charges, e": {"Ta": 0.93, "Si": -0.47}}, "traps": "In r²SCAN, the Si vacancy binds this guest by 5.92 eV. In r²SCAN, the Ta vacancy binds this guest by 3.93 eV. With vacancies in equilibrium, r²SCAN has at most about 10^-29 of the guests as interstitials at 400 °C. So a measured diffusivity would be that much lower, unless the guest moves faster with vacancies, which wasn't calculated. Such traps lower the effective diffusivity, but not the steady permeation by interstitials.", "values": {"migration barrier along [0 0 1], eV": {"static": {"r²SCAN": 1.27, "r²SCAN+rVV10": 1.26, "PBEsol": 1.13, "RPBE": 1.07}, "with zero-point energies": {"r²SCAN": 1.26, "r²SCAN+rVV10": 1.26, "PBEsol": 1.12, "RPBE": 1.06}}, "migration barrier in all three dimensions, eV": {"static": {"r²SCAN": 1.84, "r²SCAN+rVV10": 1.91, "PBEsol": 1.96, "RPBE": 1.74}, "with zero-point energies": {"r²SCAN": 1.84, "r²SCAN+rVV10": 1.91, "PBEsol": 1.96, "RPBE": 1.74}}, "agreement": "r²SCAN, r²SCAN+rVV10, PBEsol and RPBE put the lowest static barrier from 1.07 to 1.27 eV, a spread of 16% of r²SCAN's value.", "diffusivity in the fastest direction": {"direction, in r²SCAN at 400 °C": "along [0 0 1]", "log₁₀ D, with D in m²/s": {"100 °C": {"r²SCAN": -24.7, "r²SCAN+rVV10": -24.5, "PBEsol": -22.6, "RPBE": -21.8}, "400 °C": {"r²SCAN": -17.0, "r²SCAN+rVV10": -17.0, "PBEsol": -15.8, "RPBE": -15.4}, "800 °C": {"r²SCAN": -13.5, "r²SCAN+rVV10": -13.4, "PBEsol": -12.7, "RPBE": -12.5}}, "activation energy at 400 °C, eV": {"r²SCAN": 1.27, "r²SCAN+rVV10": 1.26, "PBEsol": 1.12, "RPBE": 1.06}, "log₁₀ D₀ at 400 °C, with D₀ in m²/s": {"r²SCAN": -7.5, "r²SCAN+rVV10": -7.5, "PBEsol": -7.4, "RPBE": -7.5}}, "diffusivity in the slowest direction": {"direction, in r²SCAN at 400 °C": "within the (0 0 1) plane", "log₁₀ D, with D in m²/s": {"100 °C": {"r²SCAN": -32.3, "r²SCAN+rVV10": -33.2, "PBEsol": -34.0, "RPBE": -31.0}, "400 °C": {"r²SCAN": -21.2, "r²SCAN+rVV10": -21.7, "PBEsol": -22.2, "RPBE": -20.5}, "800 °C": {"r²SCAN": -16.1, "r²SCAN+rVV10": -16.4, "PBEsol": -16.7, "RPBE": -15.6}}, "activation energy at 400 °C, eV": {"r²SCAN": 1.84, "r²SCAN+rVV10": 1.91, "PBEsol": 1.96, "RPBE": 1.74}, "log₁₀ D₀ at 400 °C, with D₀ in m²/s": {"r²SCAN": -7.5, "r²SCAN+rVV10": -7.5, "PBEsol": -7.5, "RPBE": -7.5}}, "log₁₀ of the permeability in the fastest direction, in atoms m⁻¹ s⁻¹": {"under Br₂": {"100 °C": {"r²SCAN": -103.2, "r²SCAN+rVV10": -101.0, "PBEsol": -94.9, "RPBE": -100.7}, "400 °C": {"r²SCAN": -49.8, "r²SCAN+rVV10": -48.5, "PBEsol": -45.1, "RPBE": -48.4}, "800 °C": {"r²SCAN": -24.9, "r²SCAN+rVV10": -24.1, "PBEsol": -22.0, "RPBE": -24.0}}, "under HBr and H₂": {"100 °C": {"r²SCAN": -110.9, "r²SCAN+rVV10": -108.6, "PBEsol": -102.4, "RPBE": -107.6}, "400 °C": {"r²SCAN": -54.2, "r²SCAN+rVV10": -52.9, "PBEsol": -49.5, "RPBE": -52.4}, "800 °C": {"r²SCAN": -27.8, "r²SCAN+rVV10": -27.0, "PBEsol": -24.9, "RPBE": -26.7}}}}, "the lowest form, in r²SCAN": {"form": "The guest is on a site of Si, 0.04 Å from its centre. Site with no atom of its own within 0.7 Å: Si (2.8 Å from the guest). An atom of Si (3.0 Å from the guest) lies off the sites, or shares one. An atom of Si (3.7 Å from the guest) lies off the sites, or shares one.", "guest's nearest atoms' distances, Å": {"Ta": [2.64, 2.66, 2.76, 2.76, 2.93], "Si": [2.79, 2.81, 2.82, 2.94, 3.03, 3.17, 3.18, 3.37]}, "guest's Bader charge, e": -0.68, "guest's Bader volume, Å³": 17.9, "quanta of the guest's vibrations, meV": [20, 21, 25], "relaxation volume, Å³": 25.0, "strain energy of the fixed cell, eV": 0.17, "atoms around the guest (x y z from it, Å)": "Ta -1.22 0.63 2.26; Ta 0.02 -1.50 -2.19; Ta 0.03 2.76 0.02; Ta 2.36 -1.43 0.02; Si 0.01 1.48 -2.37; Si 1.30 -0.75 2.37; Si 2.46 1.38 0.01; Ta -2.49 -1.53 0.03; Si -0.12 -2.94 0.01; Si -2.33 1.91 0.38; Si 1.17 1.95 2.21; Si 2.32 -0.03 -2.18; Si -1.24 -2.22 2.21; Si -2.29 -0.54 -2.50"}, "the highest saddle for travel along [0 0 1], in r²SCAN": {"on a hop in which": "an atom of Si moves 0.84 Å and the guest moves 0.82 Å", "form": "The guest lies 1.08 Å from the nearest site, which is one of Si. Sites with no atom of their own within 0.7 Å: Si (1.1 Å from the guest), Si (1.5 Å from the guest). An atom of Si (2.3 Å from the guest) lies off the sites, or shares one. An atom of Si (2.4 Å from the guest) lies off the sites, or shares one.", "guest's nearest atoms' distances, Å": {"Si": [2.31, 2.36, 2.72, 2.8, 2.85, 2.92], "Ta": [2.47, 2.5]}, "guest's Bader charge, e": -0.95, "guest's Bader volume, Å³": 17.2, "quanta of the guest's vibrations across the path, meV": [19, 35], "relaxation volume, Å³": 26.4, "strain energy of the fixed cell, eV": 0.18, "atoms around the guest (x y z from it, Å)": "Si -1.51 0.71 -1.61; Si 1.30 -0.88 1.77; Ta 1.95 -1.20 -0.92; Ta -1.87 1.01 1.30; Si 1.94 1.70 -0.88; Si 0.65 2.41 1.27; Si -0.67 -2.61 -0.94; Si -1.79 -1.92 1.28; Ta -0.57 3.07 -0.95; Ta -0.60 -1.16 -3.16; Ta -3.08 -1.19 -0.94; Ta 3.07 0.94 1.32"}, "the highest saddle for travel in all three dimensions, in r²SCAN": {"on a hop in which": "the guest moves 1.36 Å and an atom of Si moves 1.35 Å", "form": "The guest lies 1.34 Å from the nearest site, which is one of Si. Sites with no atom of their own within 0.7 Å: Si (1.3 Å from the guest), Si (1.5 Å from the guest). An atom of Si (2.4 Å from the guest) lies off the sites, or shares one. An atom of Si (2.4 Å from the guest) lies off the sites, or shares one.", "guest's nearest atoms' distances, Å": {"Ta": [2.34, 2.54, 2.56], "Si": [2.39, 2.41]}, "guest's Bader charge, e": -0.83, "guest's Bader volume, Å³": 17.6, "quanta of the guest's vibrations across the path, meV": [29, 38], "relaxation volume, Å³": 35.5, "strain energy of the fixed cell, eV": 0.33, "atoms around the guest (x y z from it, Å)": "Ta -0.02 0.11 -2.34; Si 0.77 2.02 1.01; Si -0.94 -1.90 1.15; Ta 2.52 0.17 0.29; Ta -2.54 0.05 0.28; Si 1.44 0.60 2.68; Si -1.48 -0.34 2.70; Si -0.08 -2.63 -1.95; Si -2.33 -1.29 -2.01; Si 2.45 -1.30 -1.96; Si 2.31 1.52 -2.00; Si 0.06 2.82 -1.94; Ta 1.22 -2.04 2.53; Si -2.46 1.51 -1.95"}, "path": {"about": "These hops can be repeated without end, with any steps between forms that differ by under 0.35 Å, which are taken to have no barrier and aren't listed. Energies here are r²SCAN's with the quicker settings, which can be 0.1 eV or more off, over form A, which is the lowest. A form with no energy wasn't fully relaxed in DFT, and its shape may be a learned potential's.", "forms": {"A": {"energy, eV": 0.0, "form": "The guest is on a site of Si, 0.04 Å from its centre. Site with no atom of its own within 0.7 Å: Si (2.8 Å from the guest). An atom of Si (3.0 Å from the guest) lies off the sites, or shares one. An atom of Si (3.7 Å from the guest) lies off the sites, or shares one.", "guest's nearest atoms' distances, Å": {"Ta": [2.64, 2.66, 2.76, 2.76, 2.93], "Si": [2.79, 2.81, 2.82, 2.94, 3.03, 3.17, 3.18, 3.37]}}, "B": {"energy, eV": null, "form": "The guest is on a site of Si, 0.05 Å from its centre. An atom of Si (4.3 Å from the guest) lies off the sites, or shares one.", "guest's nearest atoms' distances, Å": {"Ta": [2.6, 2.69, 2.7, 2.73, 2.9], "Si": [2.73, 2.77, 2.83, 2.89, 2.91, 2.96, 3.13, 3.33, 3.36]}}, "C": {"energy, eV": 0.19, "form": "The guest is on a site of Si, 0.13 Å from its centre. Site with no atom of its own within 0.7 Å: Si (2.5 Å from the guest). An atom of Si (3.2 Å from the guest) lies off the sites, or shares one. An atom of Si (3.2 Å from the guest) lies off the sites, or shares one.", "guest's nearest atoms' distances, Å": {"Ta": [2.66, 2.66, 2.68, 2.68, 3.04], "Si": [2.75, 2.75, 2.98, 2.98, 3.17, 3.17, 3.22, 3.22, 3.42, 3.42]}}, "D": {"energy, eV": 0.64, "form": "The guest is on a site of Si, 0.02 Å from its centre. An atom of Si (4.2 Å from the guest) lies off the sites, or shares one.", "guest's nearest atoms' distances, Å": {"Ta": [2.64, 2.66, 2.74, 2.74, 2.91], "Si": [2.78, 2.79, 2.79, 2.94, 2.97, 3.16, 3.17, 3.29, 3.36]}}, "E": {"energy, eV": 1.08, "form": "The guest is on a site of Si, 0.52 Å from its centre. An atom of Si (2.4 Å from the guest) lies off the sites, or shares one.", "guest's nearest atoms' distances, Å": {"Si": [2.4, 2.53, 2.63, 2.86, 2.99], "Ta": [2.54, 2.58, 2.71, 3.09]}}, "F": {"energy, eV": 1.23, "form": "The guest lies 1.27 Å from the nearest site, which is one of Si. Sites with no atom of their own within 0.7 Å: Si (1.3 Å from the guest), Si (1.3 Å from the guest). An atom of Si (2.3 Å from the guest) lies off the sites, or shares one. An atom of Si (2.3 Å from the guest) lies off the sites, or shares one.", "guest's nearest atoms' distances, Å": {"Si": [2.33, 2.33, 2.77, 2.77, 2.86, 2.86], "Ta": [2.48, 2.48]}}}, "hops": [{"from": "A", "to": "B", "top, eV": null, "note": "No saddle was shown to join these forms. The path is a learned potential's or a straight one, which DFT checked only by single points."}, {"from": "B", "to": "C", "top, eV": null, "note": "No saddle was shown to join these forms. The path is a learned potential's or a straight one, which DFT checked only by single points."}, {"from": "C", "to": "B", "top, eV": null, "note": "No saddle was shown to join these forms. The path is a learned potential's or a straight one, which DFT checked only by single points."}, {"from": "B", "to": "A", "top, eV": null, "note": "No saddle was shown to join these forms. The path is a learned potential's or a straight one, which DFT checked only by single points."}, {"from": "A", "to": "D", "top, eV": null, "note": "No saddle was shown to join these forms. The path is a learned potential's or a straight one, which DFT checked only by single points."}, {"from": "D", "to": "E", "in which": "an atom of Si moves 1.66 Å and an atom of Si moves 1.5 Å", "top, eV": 1.21}, {"from": "E", "to": "F", "in which": "an atom of Si moves 0.84 Å and the guest moves 0.82 Å", "top, eV": 1.25}, {"from": "F", "to": "E", "in which": "an atom of Si moves 0.84 Å and the guest moves 0.82 Å", "top, eV": 1.25}, {"from": "E", "to": "D", "in which": "an atom of Si moves 1.66 Å and an atom of Si moves 1.5 Å", "top, eV": 1.21}, {"from": "D", "to": "A", "top, eV": null, "note": "No saddle was shown to join these forms. The path is a learned potential's or a straight one, which DFT checked only by single points."}]}, "notes_on_the_results": {"doubts": ["In the lowest interstitial at least one of the host's atoms has left its own site, which may take a high barrier. The values assume that such an atom stays near, though it may go off altogether and leave the guest with a vacancy.", "The fixed cell holds 0.33 eV of strain with the highest saddle of a further direction, and in a larger one its energy would probably be lower by half of that or more."]}, "run_times": ["a perfect crystal, relaxed in r²SCAN in VASP, 4 runs (1 to 9 atoms): 60 to 698 s each on 32 vCPUs (AMD EPYC, Intel Xeon).", "a perfect crystal, relaxed in PBEsol in VASP, 3 runs (1 to 9 atoms): 35 to 310 s each on 32 vCPUs (AMD EPYC, Intel Xeon).", "a perfect crystal, relaxed in RPBE in VASP, 3 runs (1 to 9 atoms): 33 to 345 s each on 32 vCPUs (AMD EPYC, Intel Xeon).", "a perfect crystal, relaxed in r²SCAN+rVV10 in VASP, 3 runs (1 to 9 atoms): 73 to 308 s each on 32 vCPUs (AMD EPYC, Intel Xeon).", "a reference gas, relaxed in r²SCAN in VASP, with its vibrations, 3 runs (2 atoms): 171 to 225 s each on 16 vCPUs (AMD EPYC).", "a reference gas, relaxed in PBEsol in VASP, with its vibrations, 3 runs (2 atoms): 78 to 195 s each on 16 vCPUs (AMD EPYC).", "a reference gas, relaxed in RPBE in VASP, with its vibrations, 3 runs (2 atoms): 80 to 177 s each on 16 vCPUs (AMD EPYC).", "a reference gas, relaxed in r²SCAN+rVV10 in VASP, with its vibrations, 3 runs (2 atoms): 389 to 766 s each on 16 vCPUs (AMD EPYC).", "single points in r²SCAN and r²SCAN+rVV10 in VASP, with Bader charges by critic2, and r²SCAN's levels on the fine mesh, 8 runs (162 to 163 atoms): 3,279 to 11,140 s each on 32 vCPUs (AMD EPYC, Intel Xeon).", "a PBEsol single point in VASP, on the coarse mesh, 8 runs (162 to 163 atoms): 876 to 1,900 s each on 16 vCPUs (AMD EPYC, Intel Xeon).", "a RPBE single point in VASP, on the coarse mesh, 8 runs (162 to 163 atoms): 727 to 1,958 s each on 16 vCPUs (AMD EPYC, Intel Xeon).", "a search for forms and paths with the learned potential PET-OMat-S 1.0, which only proposes structures (163 atoms): 1,360 s on 8 vCPUs (AMD EPYC).", "a search for forms and paths with the learned potential PET-MAD-S 1.6, which only proposes structures (163 atoms): 2,613 s on 8 vCPUs (AMD EPYC).", "the choice of the next runs, with any further paths from the learned potential PET-OMat-S 1.0, 9 runs: 3 to 608 s each on 4 vCPUs (AMD EPYC, Intel Xeon).", "a r²SCAN single point in VASP, to screen a proposed structure, 69 runs (163 atoms): 724 to 3,316 s each on 16 vCPUs (AMD EPYC, Intel Xeon).", "a r²SCAN relaxation in VASP, with the guest's force constants, 8 runs (163 atoms): 2,464 to 8,751 s each on 32 vCPUs (AMD EPYC, Intel Xeon).", "a r²SCAN search for a saddle in VASP, with the guest's force constants and a descent to its ends, 9 runs (163 atoms): 2,249 to 22,323 s each on 32 vCPUs (AMD EPYC, Intel Xeon).", "PBEsol single points in VASP, with and without spin, 2 runs (163 atoms): 2,443 to 3,162 s each on 16 vCPUs (AMD EPYC, Intel Xeon)."]}